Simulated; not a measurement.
{"series": "Diffusion of Ar along grain boundaries of Ir (fcc)", "what_changes": "the boundary", "about": "These values are gathered from the members' own records, and the series may have further members that aren't given here. A pair of members is compared in the methods that have both. The methods disagree on it if two put it in opposite orders, each by more than any stated margin, and it's otherwise too close to tell if one is within that margin. Signs are counted likewise. A percentage is null where the mean size is within the margin. Agreement between methods doesn't show that they're right.", "quantities": [{"quantity": "activation energy in the easiest direction, in eV", "methods_and_checks": ["r²SCAN forms and saddles in the DFT code, from a learned potential's search, with the other methods as single points on those structures, scaled to their own lattices. They're at 0 K, with one defect in a small periodic cell. Each activation energy counts from the lowest state in its own cell, so a boundary that binds the mover can have a higher one than the crystal and still carry more. H, B, C, N and O were made to travel only as interstitials. This sort missed its lab check, of activation energies in metals. Differences between guests in one metal were off by 0.41 eV, or 148% of their measured size. Differences between metals' self-diffusion were off by 0.50 eV, or 54% of their measured size. Most guests' measurements are of the triple product, which includes segregation, and were compared with the route's top over the guest in the perfect crystal. The median of three of our higher-energy boundaries stood for a polycrystal. Each was taken in its easiest direction, though a real polycrystal needs the harder ones too."], "members": [{"member": "Σ11 (113)[1-10] symmetric tilt boundary", "r²SCAN": 3.43, "PBEsol": 3.37, "RPBE": 3.19}, {"member": "Σ5 (210)[001] symmetric tilt boundary", "r²SCAN": 2.88, "PBEsol": 3.09, "RPBE": 2.77}, {"member": "Σ5 (310)[001] symmetric tilt boundary", "note": "For Ar as an interstitial, or on a site beside an interstitial Ir atom, at the boundary: in this narrow cell it can travel through its periodic image, by a closed row of displaced atoms or by leaving a part of itself behind, which is no lone defect's route. Such forms, and the hops whose proposed paths do so, were set aside. ", "r²SCAN": 2.78, "PBEsol": 3.03, "RPBE": 2.54}], "agreement": {"margin": 0.05, "all methods": {"on_each_member's_sign": {"agree": 3, "disagree": 0}, "on_each_pair's_order": {"agree": 3, "disagree": 0}}, "PBEsol against r²SCAN": {"on_each_member's_sign": {"agree": 3, "disagree": 0}, "on_each_pair's_order": {"agree": 3, "disagree": 0}, "mean_difference": 0.133, "mean_absolute_difference_as_percent_of_the_mean_size": 5.7, "mean_absolute_difference_in_changes_between_members_as_percent_of_their_mean_size": 47.7}, "RPBE against r²SCAN": {"on_each_member's_sign": {"agree": 3, "disagree": 0}, "on_each_pair's_order": {"agree": 3, "disagree": 0}, "mean_difference": -0.197, "mean_absolute_difference_as_percent_of_the_mean_size": 6.5, "mean_absolute_difference_in_changes_between_members_as_percent_of_their_mean_size": 20.0}}}, {"quantity": "segregation energy of the lowest state, in eV (negative where it's bound)", "methods_and_checks": ["r²SCAN forms and saddles in the DFT code, from a learned potential's search, with the other methods as single points on those structures, scaled to their own lattices. They're at 0 K, with one defect in a small periodic cell. Each activation energy counts from the lowest state in its own cell, so a boundary that binds the mover can have a higher one than the crystal and still carry more. H, B, C, N and O were made to travel only as interstitials. This sort missed its lab check, of activation energies in metals. Differences between guests in one metal were off by 0.41 eV, or 148% of their measured size. Differences between metals' self-diffusion were off by 0.50 eV, or 54% of their measured size. Most guests' measurements are of the triple product, which includes segregation, and were compared with the route's top over the guest in the perfect crystal. The median of three of our higher-energy boundaries stood for a polycrystal. Each was taken in its easiest direction, though a real polycrystal needs the harder ones too."], "members": [{"member": "Σ11 (113)[1-10] symmetric tilt boundary", "r²SCAN": -1.95, "PBEsol": -1.69, "RPBE": -1.85}, {"member": "Σ5 (210)[001] symmetric tilt boundary", "r²SCAN": -2.98, "PBEsol": -2.73, "RPBE": -2.99}, {"member": "Σ5 (310)[001] symmetric tilt boundary", "note": "For Ar as an interstitial, or on a site beside an interstitial Ir atom, at the boundary: in this narrow cell it can travel through its periodic image, by a closed row of displaced atoms or by leaving a part of itself behind, which is no lone defect's route. Such forms, and the hops whose proposed paths do so, were set aside. ", "r²SCAN": -2.88, "PBEsol": -2.81, "RPBE": -2.72}], "agreement": {"margin": 0.05, "all methods": {"on_each_member's_sign": {"agree": 3, "disagree": 0}, "on_each_pair's_order": {"agree": 2, "disagree": 1}}, "PBEsol against r²SCAN": {"on_each_member's_sign": {"agree": 3, "disagree": 0}, "on_each_pair's_order": {"agree": 2, "disagree": 1}, "mean_difference": 0.193, "mean_absolute_difference_as_percent_of_the_mean_size": 7.4, "mean_absolute_difference_in_changes_between_members_as_percent_of_their_mean_size": 18.4}, "RPBE against r²SCAN": {"on_each_member's_sign": {"agree": 3, "disagree": 0}, "on_each_pair's_order": {"agree": 3, "disagree": 0}, "mean_difference": 0.0833, "mean_absolute_difference_as_percent_of_the_mean_size": 3.5, "mean_absolute_difference_in_changes_between_members_as_percent_of_their_mean_size": 16.5}}}, {"quantity": "activation energy in the easiest direction less the perfect crystal's, in eV", "methods_and_checks": ["r²SCAN forms and saddles in the DFT code, from a learned potential's search, with the other methods as single points on those structures, scaled to their own lattices. They're at 0 K, with one defect in a small periodic cell. Each activation energy counts from the lowest state in its own cell, so a boundary that binds the mover can have a higher one than the crystal and still carry more. H, B, C, N and O were made to travel only as interstitials. This sort missed its lab check, of activation energies in metals. Differences between guests in one metal were off by 0.41 eV, or 148% of their measured size. Differences between metals' self-diffusion were off by 0.50 eV, or 54% of their measured size. Most guests' measurements are of the triple product, which includes segregation, and were compared with the route's top over the guest in the perfect crystal. The median of three of our higher-energy boundaries stood for a polycrystal. Each was taken in its easiest direction, though a real polycrystal needs the harder ones too."], "members": [{"member": "Σ11 (113)[1-10] symmetric tilt boundary", "r²SCAN": 0.27, "PBEsol": -0.1, "RPBE": 0.24}, {"member": "Σ5 (210)[001] symmetric tilt boundary", "r²SCAN": -0.29, "PBEsol": -0.37, "RPBE": -0.18}, {"member": "Σ5 (310)[001] symmetric tilt boundary", "note": "For Ar as an interstitial, or on a site beside an interstitial Ir atom, at the boundary: in this narrow cell it can travel through its periodic image, by a closed row of displaced atoms or by leaving a part of itself behind, which is no lone defect's route. Such forms, and the hops whose proposed paths do so, were set aside. ", "r²SCAN": -0.39, "PBEsol": -0.43, "RPBE": -0.41}], "agreement": {"margin": 0.05, "all methods": {"on_each_member's_sign": {"agree": 2, "disagree": 1}, "on_each_pair's_order": {"agree": 3, "disagree": 0}}, "PBEsol against r²SCAN": {"on_each_member's_sign": {"agree": 2, "disagree": 1}, "on_each_pair's_order": {"agree": 3, "disagree": 0}, "mean_difference": -0.163, "mean_absolute_difference_as_percent_of_the_mean_size": 51.6, "mean_absolute_difference_in_changes_between_members_as_percent_of_their_mean_size": 50.0}, "RPBE against r²SCAN": {"on_each_member's_sign": {"agree": 3, "disagree": 0}, "on_each_pair's_order": {"agree": 3, "disagree": 0}, "mean_difference": 0.02, "mean_absolute_difference_as_percent_of_the_mean_size": 16.8, "mean_absolute_difference_in_changes_between_members_as_percent_of_their_mean_size": 21.2}}}, {"quantity": "activation energy of that mover's dilute flux in the easiest direction less the perfect crystal's, in eV (with the segregation energy counted)", "methods_and_checks": ["r²SCAN forms and saddles in the DFT code, from a learned potential's search, with the other methods as single points on those structures, scaled to their own lattices. They're at 0 K, with one defect in a small periodic cell. Each activation energy counts from the lowest state in its own cell, so a boundary that binds the mover can have a higher one than the crystal and still carry more. H, B, C, N and O were made to travel only as interstitials. This sort missed its lab check, of activation energies in metals. Differences between guests in one metal were off by 0.41 eV, or 148% of their measured size. Differences between metals' self-diffusion were off by 0.50 eV, or 54% of their measured size. Most guests' measurements are of the triple product, which includes segregation, and were compared with the route's top over the guest in the perfect crystal. The median of three of our higher-energy boundaries stood for a polycrystal. Each was taken in its easiest direction, though a real polycrystal needs the harder ones too."], "members": [{"member": "Σ11 (113)[1-10] symmetric tilt boundary", "r²SCAN": -1.68, "PBEsol": -1.79, "RPBE": -1.61}, {"member": "Σ5 (210)[001] symmetric tilt boundary", "r²SCAN": -3.28, "PBEsol": -3.1, "RPBE": -3.17}, {"member": "Σ5 (310)[001] symmetric tilt boundary", "note": "For Ar as an interstitial, or on a site beside an interstitial Ir atom, at the boundary: in this narrow cell it can travel through its periodic image, by a closed row of displaced atoms or by leaving a part of itself behind, which is no lone defect's route. Such forms, and the hops whose proposed paths do so, were set aside. ", "r²SCAN": -3.27, "PBEsol": -3.24, "RPBE": -3.13}], "agreement": {"margin": 0.05, "all methods": {"on_each_member's_sign": {"agree": 3, "disagree": 0}, "on_each_pair's_order": {"agree": 2, "disagree": 0, "too_close_to_tell": 1}}, "PBEsol against r²SCAN": {"on_each_member's_sign": {"agree": 3, "disagree": 0}, "on_each_pair's_order": {"agree": 2, "disagree": 0, "too_close_to_tell": 1}, "mean_difference": 0.0333, "mean_absolute_difference_as_percent_of_the_mean_size": 3.9, "mean_absolute_difference_in_changes_between_members_as_percent_of_their_mean_size": 18.1}, "RPBE against r²SCAN": {"on_each_member's_sign": {"agree": 3, "disagree": 0}, "on_each_pair's_order": {"agree": 2, "disagree": 0, "too_close_to_tell": 1}, "mean_difference": 0.107, "mean_absolute_difference_as_percent_of_the_mean_size": 3.9, "mean_absolute_difference_in_changes_between_members_as_percent_of_their_mean_size": 4.4}}}]}